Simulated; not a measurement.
{"material": "Pm-3m ScPd₃(100) on P-43m Cu₃NbSe₄(100)", "family": "metals on semiconductors and insulators", "design": {"substrate": "Cu3NbSe4", "film": "ScPd3", "fit": 1}, "method": "One abrupt interface between two stoichiometric slabs in vacuum, at 0 K, with the film strained to the substrate. Indices are on the axes of each space group's standard setting. Each crystal was relaxed beforehand in r²SCAN+rVV10 in VASP. The learned potential PET-MAD ranked its faces and endings, and with D3 chose the arrangement, and but for magnetic metals and some other magnets set the film's thinning and inner displacements and each slab's far face, which DFT holds as they are. r²SCAN+rVV10 in our DFT code (PAW, 480 eV, dipole correction) relaxed up to 6 Å on each side of the interface, and the same atoms of each slab alone, for up to three pairs of endings. The values are those of the pair with the highest work of separation less the cost of its two cuts, which is the potential's less what the bare slabs gain in DFT. Band edges are those of the unstrained bulk crystals in HSE06, plus any spin–orbit shift from r²SCAN in VASP, lined up by the atoms' potentials in each slab's middle, and followed to the interface along any field there.", "check_against_measurements": {"summary": "The barriers were compared with published measurements on 249 pairs, whatever face was measured and with a pair's two barriers related by its measured gap, and were 0.45 eV off for electrons and 0.53 for holes (root mean square), with the largest misses on wide gaps. Their differences between two substrates under one metal beat predicting none, though for electrons only narrowly without the gaps of over 5 eV, but those between two metals on one substrate didn't: they were 0.44 eV off against 0.38, though 70% of those measured at 0.2 eV or more had the right sign. The works were compared with those of 62 pairs, mostly from liquid drops on ceramics or glass and then raised by 28% (the median by which the solid metals' calculated surface energies exceed their liquids' measured surface tensions), and were 0.76 J/m² too high on average, most of all on nitrides, SiC and diamond, and their differences were worse than predicting none (1.04 against 0.54 J/m²). The dipole is unchecked. Where two metals' barriers were calculated to differ by 0.65 eV or more, the measured difference was typically a third of that, so a ranking of metals is the calculation's, and may not hold in real contacts. The 25 electron barriers that were calculated at 0.6 eV or less, with 1.5 eV or more for holes, were 0.5 eV too low on average. About a fifth of the library was added after this comparison: most of its magnets, ordered alloys and semimetals, every crystal of over 24 atoms, and those with Pr, Nd or a noble gas. Eleven electron barriers with those metals, seven of them Cr's, were then 0.77 eV off, or 0.43 without Cr on BN, which was 2.2 eV too low. Three more were stopped unfinished.", "properties": {"electron barrier": {"bar": "missed, with an error in a change of substrate of 0.63 eV, against a bar of 0.40 and 1.31 for predicting no change", "least_change_taken_as_resolved": "0.65 eV"}, "hole barrier": {"bar": "missed, with an error in a change of substrate of 0.80 eV, against a bar of 0.40 and 1.71 for predicting no change", "least_change_taken_as_resolved": "0.8 eV"}}, "failed": {"a barrier's change between two metals on one substrate": "an error of 0.44 eV, against a bar of 0.40 and 0.38 for predicting no change", "work of separation": "an error in a change of 1.04 J/m², against a bar of 0.45 and 0.54 for predicting no change"}}, "warnings": ["Nothing tests how far the two crystals would react in time, or whether this interface could be grown. Other faces, endings or oxygen contents can give very different values."], "caution": "Some of these results are doubtful; see the notes after them.", "substrate": {"formula": "Cu3NbSe4", "space_group": "P-43m", "lattice_lengths_A": [5.622, 5.622, 5.622], "face": "(100)", "cells_in_the_ending": 2, "outer_planes_before_relaxing": "Cu, Se₄ at 1.4 Å, Cu₄Nb₂ at 2.8 Å", "on_the_relaxed_bare_face": "each element's outermost atom lies at a depth of 0.0 Å for Se, 1.4 Å for Cu and 1.4 Å for Nb", "hse06_gap_eV": 2.15, "r2scan_rvv10_gap_without_spin_orbit_coupling_eV": 1.51, "spin_orbit_coupling_included": true, "bare_ionisation_energy_eV": 6.2, "bare_electron_affinity_eV": 4.06}, "film": {"formula": "ScPd3", "space_group": "Pm-3m", "lattice_lengths_A": [3.966, 3.966, 3.966], "face": "(100)", "cells_in_the_ending": 1, "outer_planes_before_relaxing": "Pd₂, ScPd at 2.0 Å", "on_the_relaxed_bare_face": "each element's outermost atom lies at a depth of 0.0 Å for Pd and 1.9 Å for Sc", "note": "The lattice lengths are the unstrained crystal's, and the bare levels the strained film's.", "bare_work_function_eV": 4.8}, "fit": "4 cells of ScPd₃(100) on 2 of Cu₃NbSe₄(100), with [001] along [011], in 63.2 Å² and 112 atoms; the film is strained by +0.2% and +0.2% in the plane and −0.1% along its normal", "values": {"electron_barrier_eV": 0.66, "hole_barrier_eV": 1.48, "work_of_separation_J_per_m2": 1.68, "shortest_distance_across_A": 2.54, "interface_dipole_eV": 0.08}, "standard_errors": {}, "definitions": {"electron_barrier_eV": "The substrate's conduction edge less the Fermi level.", "hole_barrier_eV": "The Fermi level less the substrate's valence edge.", "work_of_separation_J_per_m2": "The energy to part the interface into two relaxed slabs, with the film still strained.", "shortest_distance_across_A": "The shortest distance between an atom of the substrate and one of the film.", "interface_dipole_eV": "How far joining raises the film's levels against the substrate's, from where a common vacuum level puts them."}, "search": ["the learned potential PET-MAD, with D3's dispersion, relaxed 32 placings of 2 pairs of endings, and has a work of separation of 1.64 J/m² for this one", "Cu₃NbSe₄(100) is made neutral by a partly filled outer plane, and ends, before relaxing and in 2 cells of its face, in Cu, Se₄ at 1.4 Å, Cu₄Nb₂ at 2.8 Å", "ScPd₃ ends, before relaxing and in one cell of its face, in Pd₂, ScPd at 2.0 Å"], "other_endings": ["in the same DFT with ScPd₃ ending in ScPd, Pd₂ at 2.0 Å, which ranks 0.24 J/m² behind: electron barrier 0.54 eV, hole barrier 1.61 eV, dipole −0.46 eV and work of separation 1.45 J/m², with a bare work function of 4.14 eV for ScPd₃ and Pd–Se nearest across (its joined cell's furthest atom, of Cu, moved 2.76 Å; less sure, for a rearranged joined cell and a rearranged bare slab)"], "bonding": "shortest distance across 2.54 Å (Pd–Cu, the film's atom first); contacts within 1.17 times their covalent radii and 0.7 Å of both atoms' shortest: Pd–Cu 9.5 per nm² at 2.54–3.16 Å, Pd–Se 25.3 per nm² at 2.58–2.75 Å, Pd–Nb 3.2 per nm² at 2.92–2.99 Å", "structure": {"cell_A": [[5.622, 5.622, 0.0], [-5.622, 5.622, 0.0], [0.0, 0.0, 46.08]], "symbols": "Cu Se Se Se Se Cu Cu Nb Cu Cu Nb Se Se Se Se Cu Cu Se Se Se Se Cu Cu Nb Cu Cu Nb Se Se Se Se Cu Cu Se Se Se Se Cu Cu Nb Cu Cu Nb Se Se Se Se Cu Cu Se Se Se Se Cu Cu Nb Cu Cu Nb Se Se Se Se Cu Sc Pd Pd Pd Sc Pd Pd Pd Sc Pd Pd Pd Sc Pd Pd Pd Sc Pd Pd Pd Sc Pd Pd Pd Sc Pd Pd Pd Sc Pd Pd Pd Sc Pd Pd Pd Sc Pd Pd Pd Sc Pd Pd Pd Sc Pd Pd Pd", "substrate_atoms": 64, "positions_from_the_learned_potential_A": [[2.8, 2.81, 6.88], [-1.38, 9.87, 8.02], [1.37, 1.38, 8.02], [-1.38, 4.24, 8.0], [1.38, 7.0, 8.0], [0.01, 8.38, 9.42], [2.76, 5.63, 9.42], [2.81, 2.81, 9.47], [-0.01, 2.86, 9.42], [-2.77, 5.61, 9.42], [2.81, 8.43, 9.33], [1.39, 4.22, 10.86], [-1.4, 7.01, 10.85], [1.41, 9.83, 10.79], [4.21, 7.03, 10.79], [2.81, 2.81, 12.21], [2.81, 8.43, 12.21], [-1.4, 9.85, 13.61], [1.4, 1.4, 13.61], [-1.4, 4.23, 13.61], [1.4, 7.02, 13.61], [0.0, 8.43, 15.02], [2.81, 5.62, 15.02], [2.81, 2.81, 15.02], [0.0, 2.81, 15.02], [-2.81, 5.62, 15.02], [2.81, 8.43, 15.02], [1.4, 4.23, 16.44], [-1.4, 7.02, 16.44], [-4.23, 4.23, 16.44], [-1.4, 1.4, 16.44], [2.81, 2.81, 17.83], [2.81, 8.43, 17.83], [-1.4, 9.85, 19.23], [1.4, 1.4, 19.23], [-1.4, 4.23, 19.23], [1.4, 7.02, 19.23], [0.0, 8.43, 20.65], [2.81, 5.62, 20.65], [2.81, 2.81, 20.65], [0.0, 2.81, 20.65], [-2.81, 5.62, 20.65], [2.81, 8.43, 20.65], [1.4, 4.23, 22.06], [-1.4, 7.02, 22.06], [-4.23, 4.23, 22.06], [-1.4, 1.4, 22.06], [2.83, 2.83, 23.44], [-2.79, 2.83, 23.45], [-1.39, 9.83, 24.82], [-4.21, 7.03, 24.76], [-1.38, 4.23, 24.79], [1.41, 7.03, 24.81], [-0.01, 8.44, 26.17], [2.83, 5.61, 26.15], [-2.82, 8.41, 26.26], [-0.01, 2.77, 26.08], [-2.84, 5.6, 26.07], [-2.79, 2.82, 26.29], [1.28, 4.19, 27.61], [-1.43, 6.89, 27.61], [-4.28, 4.33, 27.58], [-1.28, 1.33, 27.58], [1.14, 6.74, 27.67], [-4.32, 6.9, 39.2], [-1.51, 6.9, 39.2], [-2.92, 8.3, 37.28], [-2.92, 5.49, 37.28], [-4.32, 6.9, 35.27], [-1.51, 6.9, 35.3], [-2.92, 8.3, 33.35], [-2.92, 5.49, 33.34], [-4.31, 6.91, 31.36], [-1.54, 6.94, 31.38], [-2.91, 8.32, 29.31], [-2.9, 5.5, 29.43], [-1.51, 9.71, 39.2], [1.3, 9.71, 39.2], [-0.11, 11.12, 37.28], [-0.11, 8.31, 37.28], [-1.51, 9.71, 35.27], [1.3, 9.71, 35.3], [-0.11, 11.12, 33.32], [-0.1, 8.31, 33.33], [-1.52, 9.7, 31.37], [1.32, 9.68, 31.37], [-0.1, 11.13, 29.49], [-0.09, 8.33, 29.38], [-1.51, 4.09, 39.2], [1.3, 4.09, 39.2], [-0.11, 5.49, 37.28], [-0.11, 2.68, 37.28], [-1.51, 4.09, 35.27], [1.3, 4.09, 35.3], [-0.1, 5.5, 33.32], [-0.11, 2.68, 33.34], [-1.54, 4.06, 31.39], [1.33, 4.06, 31.39], [-0.12, 5.48, 29.54], [-0.1, 2.7, 29.43], [1.3, 6.9, 39.2], [4.11, 6.9, 39.2], [2.7, 8.3, 37.28], [2.71, 5.49, 37.28], [1.3, 6.9, 35.27], [4.11, 6.9, 35.3], [2.7, 8.3, 33.34], [2.71, 5.5, 33.34], [1.31, 6.91, 31.34], [4.08, 6.92, 31.37], [2.71, 8.31, 29.27], [2.73, 5.5, 29.39]], "relaxed_positions_A": [[2.8, 2.81, 6.88], [-1.38, 9.87, 8.02], [1.37, 1.38, 8.02], [-1.38, 4.24, 8.0], [1.38, 7.0, 8.0], [0.01, 8.38, 9.42], [2.76, 5.63, 9.42], [2.81, 2.81, 9.47], [-0.01, 2.86, 9.42], [-2.77, 5.61, 9.42], [2.81, 8.43, 9.33], [1.39, 4.22, 10.86], [-1.4, 7.01, 10.85], [1.41, 9.83, 10.79], [4.21, 7.03, 10.79], [2.81, 2.81, 12.21], [2.81, 8.43, 12.21], [-1.4, 9.85, 13.61], [1.4, 1.4, 13.61], [-1.4, 4.23, 13.61], [1.4, 7.02, 13.61], [0.0, 8.43, 15.02], [2.81, 5.62, 15.02], [2.81, 2.81, 15.02], [0.0, 2.81, 15.02], [-2.81, 5.62, 15.02], [2.81, 8.43, 15.02], [1.4, 4.23, 16.44], [-1.4, 7.02, 16.44], [-4.23, 4.23, 16.44], [-1.4, 1.4, 16.44], [2.81, 2.81, 17.83], [2.81, 8.43, 17.83], [-1.4, 9.85, 19.23], [1.4, 1.4, 19.23], [-1.4, 4.23, 19.23], [1.4, 7.02, 19.23], [0.0, 8.43, 20.65], [2.81, 5.62, 20.65], [2.81, 2.81, 20.65], [0.0, 2.81, 20.65], [-2.81, 5.62, 20.65], [2.81, 8.43, 20.65], [1.4, 4.23, 22.06], [-1.4, 7.02, 22.06], [-4.23, 4.23, 22.06], [-1.4, 1.4, 22.06], [2.82, 2.82, 23.45], [-2.81, 2.81, 23.46], [-1.4, 9.83, 24.86], [-4.23, 7.01, 24.77], [-1.4, 4.22, 24.8], [1.38, 7.0, 24.85], [-0.01, 8.44, 26.21], [2.83, 5.61, 26.2], [-2.84, 8.4, 26.3], [-0.02, 2.77, 26.09], [-2.85, 5.6, 26.09], [-2.8, 2.81, 26.33], [1.28, 4.15, 27.66], [-1.46, 6.89, 27.66], [-4.29, 4.32, 27.62], [-1.3, 1.33, 27.62], [1.14, 6.75, 27.69], [-4.3, 6.92, 39.17], [-1.5, 6.92, 39.17], [-2.9, 8.33, 37.25], [-2.9, 5.52, 37.26], [-4.31, 6.92, 35.24], [-1.5, 6.93, 35.27], [-2.9, 8.33, 33.31], [-2.91, 5.52, 33.29], [-4.31, 6.92, 31.37], [-1.52, 6.96, 31.34], [-2.9, 8.33, 29.29], [-2.89, 5.52, 29.42], [-1.49, 9.73, 39.17], [1.31, 9.74, 39.17], [-0.09, 11.14, 37.25], [-0.09, 8.33, 37.26], [-1.5, 9.73, 35.24], [1.31, 9.74, 35.27], [-0.09, 11.14, 33.28], [-0.09, 8.33, 33.29], [-1.5, 9.73, 31.38], [1.33, 9.71, 31.32], [-0.08, 11.15, 29.42], [-0.08, 8.35, 29.36], [-1.49, 4.11, 39.17], [1.31, 4.11, 39.17], [-0.09, 5.52, 37.25], [-0.09, 2.71, 37.26], [-1.5, 4.11, 35.24], [1.31, 4.11, 35.27], [-0.09, 5.52, 33.28], [-0.09, 2.7, 33.29], [-1.52, 4.09, 31.4], [1.35, 4.09, 31.34], [-0.12, 5.49, 29.5], [-0.09, 2.72, 29.42], [1.32, 6.92, 39.17], [4.12, 6.92, 39.17], [2.72, 8.33, 37.25], [2.72, 5.52, 37.26], [1.31, 6.92, 35.24], [4.12, 6.93, 35.27], [2.71, 8.33, 33.3], [2.72, 5.52, 33.29], [1.32, 6.93, 31.36], [4.1, 6.94, 31.32], [2.72, 8.34, 29.24], [2.74, 5.53, 29.36]], "largest_force_eV_per_A": 0.021}, "notes_on_the_results": {"known_limit": "No atom of Cu₃NbSe₄ moved so far in the joined cell, so that slab may have rearranged differently there, or not at all. Against measurements of liquid metals on crystals with a gap, this method's works of separation did worse than predicting no change. They are those of ideal, clean faces, and can be many times the measured ones, above all on diamond, SiC and nitrides.", "warnings": ["Cu₃NbSe₄'s bare levels, and so the dipole, are those of its partly filled plane, and may be far from a real surface's. So may the line-up, where the crystals hardly bond.", "The joined cell has rearranged, moving an atom of Cu in Cu₃NbSe₄ by 2.7 Å, and another search could end elsewhere.", "Alone, the slab of Cu₃NbSe₄ has rearranged, moving an atom of Cu by 4.0 Å, much as in the joined cell. Its bare levels are that slab's, and the work is measured against it."]}, "run_times": ["structure search with the learned potential PET-MAD and D3 (112 atoms): 251 s on 16 vCPUs (AMD EPYC).", "r²SCAN+rVV10 potentials and edges of a bulk crystal in our DFT code (8 atoms): 6 s on 16 vCPUs (AMD EPYC).", "HSE06 band edges of a bulk crystal in our DFT code (8 atoms): 23 s on 16 vCPUs (AMD EPYC).", "r²SCAN+rVV10 relaxation of a slab in our DFT code, 5 runs (48 to 112 atoms): 27 to 272 s each on 16 vCPUs (Intel Xeon).", "r²SCAN+rVV10 single point of a slab in our DFT code, 5 runs (48 to 112 atoms): 19 to 313 s each on 16 vCPUs (AMD EPYC, Intel Xeon)."]}